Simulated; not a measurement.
{"subject": "Diffusion of P in place of Rh, with one Rh vacancy, along the Σ5 (310)[001] symmetric tilt boundary of RhAl (CsCl type)", "series": ["Vacancies, alone or with a guest, diffusing along the Σ5 (310)[001] symmetric tilt boundary of RhAl (CsCl type), in which the moving element changes", "Diffusion of P in place of Rh, with one Rh vacancy, along grain boundaries of RhAl (CsCl type), in which the boundary changes"], "method": "Plane-wave PAW r²SCAN, at a cutoff of 450 eV, with no spin–orbit coupling, zero-point energy, tunnelling or entropy. The periodic cell has 156 sites and one defect, 8.9 Å from its images. Its size is fixed, as are the atoms at its second boundary, 12.7 Å away. The perfect crystal's cell has 128 sites, and meshes that are about as dense. The perfect crystal's lowest form was also relaxed in r²SCAN in a cell of 432 sites. That changes its lowest energy by -0.10 eV in r²SCAN, and the segregation energies count from there. PBEsol and RPBE take r²SCAN's change. The perfect crystal's barriers are still the smaller cell's. A learned potential proposed the defect's forms and the hops between them, some of several atoms at once, within about 4.5 Å of the boundary. An optimiser of ours then relaxed on r²SCAN's forces the forms that might be lowest, and the forms and saddles of the lowest routes, aiming at 0.03 eV/Å, on 5 k-points and with a Gaussian smearing of 0.25 eV. Those runs had no spin. It passed by those of the host's hops that the potential, corrected by the case's DFT results, put about 0.3 eV or more under their route's top. For some lesser hop it found only a path that stays under the route's top, and no saddle. Hops in which atoms pass from site to site in a ring round the cell, or that take an antisite about half its width from the rest of the defect, were left out. Each relaxed hop was traced from end to end, in steps that move no atom by more than about 1 Å, so a short one may have no points but its ends and its top. No frequencies were calculated. Each energy is a single point on 27 k-points, with a search for lower electronic states, extrapolated from a smearing of 0.15 eV. There the program solves a few k-points and interpolates to the rest, and the search's trials take a coarser mesh. The other methods are such single points on r²SCAN's deciding structures, on 27 k-points, scaled to their own volume of RhAl: PBEsol (360 eV, lengths × 0.9977) and RPBE (360 eV, lengths × 1.0142). Lengths, charges and moments are r²SCAN's. A route is a chain of hops that carries P on without end, at least partly along the named direction, and its migration barrier is its highest point over that defect's lowest form. A guest and its vacancy or extra atom travel together, within about half the cell's width, so routes on which they part are left out. Of the host's atoms only Rh was sent from site to site, so forms and routes with antisites weren't sought, though any that turned up count. They could raise or lower the barrier. Each migration barrier counts from the lowest state in its own cell, so where the boundary binds the mover it can have a higher one than the crystal and still carry more.", "known_errors": "In random cases without a gap, a second search, twice as hard and on another potential, changed the easiest direction's value by 0.03 eV on average (2% of the mean value), and by over 0.1 eV in 4 of 32, and the other direction's by 0.02 eV on average (1% of the mean value), and by over 0.1 eV in 3 of 32. In tests, mostly of metals' grain boundaries, a new search in a cell of about twice the area changed the easiest direction's value by 0.15 eV on average (8% of the mean value), and by over 0.1 eV in 7 of 12, and the other direction's by 0.13 eV on average (6% of the mean value), and by over 0.1 eV in 3 of 11. One ordered boundary or interface at 0 K isn't a real one, which is more disordered and has many routes. ", "lab_check": "Too few measurements could be compared to pass or fail our migration barriers in conducting compounds. The mean error of r²SCAN was 1.56 eV for 3 loosely measured activation energies of guests in films of TiN (205% of their size, with all of ours too high). Such measurements disagree widely, and a film may have open gaps between its grains.", "clean_boundary": {"method": "r²SCAN", "crystal": "CsCl type", "sigma": 5, "disorientation_deg": 36.87, "energy_J_m2": 1.503, "excess_volume_A": 0.47, "work_of_separation_J_m2": 3.5, "roomiest_hole_radius_A": 2.24, "roomiest_hole_radius_in_the_bulk_A": 1.67, "repeat_in_coincidence_cells": 1, "found_by": "A search of 1,000 trials on interatomic potentials, ranked by the learned PET-MAD, varied the grains' slide, the boundary's number of atoms and its repeat, at the crystal's composition. r²SCAN relaxed the lowest candidates, and this is the lowest of those that ended soundly, or the simplest that ties with it."}, "doubts": ["Some of these results are doubtful; see the notes after them."], "in_the_perfect_crystal": [{"defect": "P in place of Rh, with one Rh vacancy", "searched": {"PET-MAD": {"starts": 20, "forms": 5, "paths": 10}, "r²SCAN": {"forms": 4, "paths": 3, "further_tops_looked_at": 1}}, "forms": [{"form": "A", "P": {"neighbours_A": {"Al": [2.49, 2.53, 2.53, 2.54, 2.77, 2.78, 2.78], "Rh": [2.55, 2.56, 2.56]}, "next_atom_beyond_those_A": 3.1, "Voronoi_volume_A3": 13.5, "from_the_nearest_Rh_site_A": 0.63, "Bader_charge_e": -1.37}, "emptiest_Rh_site_before_it_was_emptied": {"neighbours_A": {"Al": [2.58, 2.58, 2.58, 2.58, 2.58, 2.58, 2.58, 2.58], "Rh": [2.98, 2.98, 2.98, 2.98, 2.98, 2.98]}, "next_atom_beyond_those_A": 4.21, "Voronoi_volume_A3": 13.2}, "nearest_atom_to_that_site_now_A": 2.04, "P_to_that_A": 4.53, "over_the_lowest_form_eV": {"r²SCAN": 0.0}}, {"form": "B", "P": {"neighbours_A": {"Al": [2.49, 2.5, 2.51, 2.53, 2.65, 2.67, 2.68, 2.7], "Rh": [2.93, 2.94, 3.01, 3.02]}, "next_atom_beyond_those_A": 3.27, "Voronoi_volume_A3": 13.7, "from_the_nearest_Rh_site_A": 0.2, "Bader_charge_e": -1.9}, "emptiest_Rh_site_before_it_was_emptied": {"neighbours_A": {"Al": [2.58, 2.58, 2.58, 2.58, 2.58, 2.58, 2.58, 2.58], "Rh": [2.98, 2.98, 2.98, 2.98, 2.98, 2.98]}, "next_atom_beyond_those_A": 4.21, "Voronoi_volume_A3": 13.2}, "nearest_atom_to_that_site_now_A": 2.48, "P_to_that_A": 2.78, "over_the_lowest_form_eV": {"r²SCAN": 0.05}}, {"form": "C", "P": {"neighbours_A": {"Al": [2.4, 2.52, 2.56, 2.57, 2.7, 2.7, 2.76, 2.94], "Rh": [2.64, 2.65, 2.69]}, "next_atom_beyond_those_A": 3.29, "Voronoi_volume_A3": 13.4, "from_the_nearest_Rh_site_A": 0.46, "Bader_charge_e": -1.5}, "emptiest_Rh_site_before_it_was_emptied": {"neighbours_A": {"Al": [2.58, 2.58, 2.58, 2.58, 2.58, 2.58, 2.58, 2.58], "Rh": [2.98, 2.98, 2.98, 2.98, 2.98, 2.98]}, "next_atom_beyond_those_A": 4.21, "Voronoi_volume_A3": 13.2}, "nearest_atom_to_that_site_now_A": 2.35, "P_to_that_A": 3.82, "over_the_lowest_form_eV": {"r²SCAN": 0.18}}], "main_hops": [{"hop": 1, "between_forms": ["C", "C"], "atoms_that_move_A": [["P", 3.44]], "P_at_the_top": {"neighbours_A": {"Al": [2.09, 2.09], "Rh": [2.27, 2.27]}, "next_atom_beyond_those_A": 3.25, "Voronoi_volume_A3": 15.3, "Bader_charge_e": -1.36}, "top_over_its_two_ends_eV": {"r²SCAN": [2.59, 2.59]}, "top_over_the_lowest_form_eV": {"r²SCAN": 2.77}}, {"hop": 2, "between_forms": ["B", "C"], "atoms_that_move_A": [["Rh", 3.01]], "Rh_at_the_top": {"neighbours_A": {"Al": [2.32, 2.32, 2.38, 2.38], "P": [2.59]}, "next_atom_beyond_those_A": 3.09, "Voronoi_volume_A3": 16.5, "Bader_charge_e": -1.56}, "top_over_its_two_ends_eV": {"r²SCAN": [3.49, 3.35]}, "top_over_the_lowest_form_eV": {"r²SCAN": 3.53}}], "lowest_route_in_any_direction": {"hops_in_a_repeat": 4, "repeat_A": 2.98, "highest_hop": 2, "migration_barrier_eV": {"r²SCAN": 3.53, "PBEsol": 3.49, "RPBE": 3.1}}}], "at_the_boundary": [{"defect": "P in place of Rh, with one Rh vacancy", "searched": {"PET-MAD": {"starts": 91, "forms": 150, "paths": 869}, "r²SCAN": {"forms": 29, "paths": 18, "further_tops_looked_at": 15}}, "forms": [{"form": "A", "P": {"height_A": 0.27, "neighbours_A": {"Al": [2.25, 2.55], "Rh": [2.28, 2.28, 2.51, 2.51]}, "next_atom_beyond_those_A": 2.97, "Voronoi_volume_A3": 15.2, "from_the_nearest_Rh_site_A": 2.05}, "emptiest_Rh_site_before_it_was_emptied": {"height_A": 1.29, "neighbours_A": {"Al": [2.47, 2.47, 2.51, 2.51, 2.69, 2.69], "Rh": [2.59, 2.89, 2.92, 2.98, 2.98]}, "next_atom_beyond_those_A": 3.3, "Voronoi_volume_A3": 14.3}, "nearest_atom_to_that_site_now_A": 2.06, "P_to_that_A": 2.06, "over_the_lowest_form_eV": {"r²SCAN": 0.0}}, {"form": "B", "P": {"height_A": 0.13, "neighbours_A": {"Rh": [2.23, 2.29, 2.33, 2.37, 2.53], "Al": [2.33, 2.48]}, "next_atom_beyond_those_A": 3.01, "Voronoi_volume_A3": 13.1, "from_the_nearest_Rh_site_A": 2.1}, "emptiest_Rh_site_before_it_was_emptied": {"height_A": 1.29, "neighbours_A": {"Al": [2.47, 2.47, 2.51, 2.51, 2.69, 2.69], "Rh": [2.59, 2.89, 2.92, 2.98, 2.98]}, "next_atom_beyond_those_A": 3.3, "Voronoi_volume_A3": 14.3}, "nearest_atom_to_that_site_now_A": 2.38, "P_to_that_A": 4.64, "over_the_lowest_form_eV": {"r²SCAN": 0.52}}, {"form": "C", "P": {"height_A": 1.57, "neighbours_A": {"Al": [2.35, 2.35, 2.45, 2.68, 2.83, 2.86], "Rh": [2.49]}, "next_atom_beyond_those_A": 3.12, "Voronoi_volume_A3": 16.3, "from_the_nearest_Rh_site_A": 0.85}, "emptiest_Rh_site_before_it_was_emptied": {"height_A": 2.08, "neighbours_A": {"Al": [2.53, 2.53, 2.57, 2.57, 2.61, 2.61, 2.73, 2.73], "Rh": [2.89, 2.98, 2.98, 3.02, 3.04]}, "next_atom_beyond_those_A": 4.15, "Voronoi_volume_A3": 13.9}, "nearest_atom_to_that_site_now_A": 2.37, "P_to_that_A": 2.37, "over_the_lowest_form_eV": {"r²SCAN": 1.92}}, {"form": "D", "P": {"height_A": 1.64, "neighbours_A": {"Rh": [2.32, 2.52, 2.73], "Al": [2.41, 2.46, 2.55, 2.75, 2.77]}, "next_atom_beyond_those_A": 3.06, "Voronoi_volume_A3": 14.2, "from_the_nearest_Rh_site_A": 0.65}, "antisites": ["Al on Rh, 4.2 Å from the empty site", "Rh on Al, 2.5 Å from the empty site"], "element_of_the_empty_site": "Rh", "emptiest_Rh_site_before_it_was_emptied": {"height_A": 3.06, "neighbours_A": {"Al": [2.5, 2.5, 2.57, 2.57, 2.62, 2.62, 2.64, 2.64], "Rh": [2.92, 2.98, 2.98, 2.98, 3.02, 3.15]}, "next_atom_beyond_those_A": 4.17, "Voronoi_volume_A3": 13.3}, "nearest_atom_to_that_site_now_A": 2.16, "P_to_that_A": 3.31, "host_atoms_well_off_their_sites": 2, "over_the_lowest_form_eV": {"r²SCAN": 3.13}}], "main_hops": [{"hop": 1, "between_forms": ["B", "B"], "atoms_that_move_A": [["P", 3.18]], "P_at_the_top": {"height_A": 0.04, "neighbours_A": {"Rh": [2.15, 2.16, 2.17], "Al": [2.56, 2.57, 2.62, 2.62]}, "next_atom_beyond_those_A": 3.29, "Voronoi_volume_A3": 13.1}, "top_over_its_two_ends_eV": {"r²SCAN": [1.16, 1.16]}, "top_over_the_lowest_form_eV": {"r²SCAN": 1.68}}, {"hop": 2, "between_forms": ["B", "A"], "atoms_that_move_A": [["Rh", 2.95]], "Rh_at_the_top": {"height_A": 1.11, "neighbours_A": {"Al": [2.3, 2.32, 2.47], "Rh": [2.75, 2.78]}, "next_atom_beyond_those_A": 3.09, "Voronoi_volume_A3": 17.5}, "top_over_its_two_ends_eV": {"r²SCAN": [1.51, 2.03]}, "top_over_the_lowest_form_eV": {"r²SCAN": 2.03}}, {"hop": 3, "between_forms": ["C", "D"], "atoms_that_move_A": [["Al", 2.68], ["Rh", 2.56], ["P", 1.14]], "P_at_the_top": {"height_A": 1.6, "neighbours_A": {"Rh": [2.39, 2.54, 2.6], "Al": [2.44, 2.49, 2.65, 2.69, 2.81, 3.02]}, "next_atom_beyond_those_A": 3.09, "Voronoi_volume_A3": 14.7}, "top_over_its_two_ends_eV": {"r²SCAN": [2.54, 1.34]}, "top_over_the_lowest_form_eV": {"r²SCAN": 4.47}}], "lowest_route_along_[001]": {"hops_in_a_repeat": 3, "repeat_A": {"[001]": 2.98, "[1-30]": 0.0}, "highest_hop": 2, "migration_barrier_eV": {"r²SCAN": 2.03, "PBEsol": 1.94, "RPBE": 1.77}}, "lowest_route_along_[1-30]": {"hops_in_a_repeat": 25, "repeat_A": {"[001]": 0.0, "[1-30]": 9.42}, "highest_hop": 3, "migration_barrier_eV": {"r²SCAN": 4.47, "PBEsol": 4.17, "RPBE": 3.9}}}], "result": {"in the perfect crystal": {"migration_barrier_eV": {"r²SCAN": 3.53, "PBEsol": 3.49, "RPBE": 3.1}}, "along [001]": {"migration_barrier_eV": {"r²SCAN": 2.03, "PBEsol": 1.94, "RPBE": 1.77}}, "along [1-30]": {"migration_barrier_eV": {"r²SCAN": 4.47, "PBEsol": 4.17, "RPBE": 3.9}}, "segregation_energy_eV_negative_if_bound": {"r²SCAN": -2.87, "PBEsol": -2.6, "RPBE": -2.46}, "easiest_top_over_the_lowest_state_in_the_perfect_crystal_eV": {"r²SCAN": -0.84, "PBEsol": -0.66, "RPBE": -0.69}, "easiest_direction_less_the_perfect_crystal_eV": {"r²SCAN": -1.5, "PBEsol": -1.55, "RPBE": -1.33}, "agreement": "The methods agree on the sign. In r²SCAN, PBEsol and RPBE the migration barrier is lower along the boundary. They span 0.22 eV, or 14% of the largest.", "with_the_segregation_energy_counted": {"about": "That difference plus the segregation energy is the change in the activation energy of the flux that this defect carries, while it's dilute and in equilibrium with the perfect crystal. A strongly bound one soon fills its sites, and then gains less. Another defect may carry more.", "easiest_direction_less_the_perfect_crystal_eV": {"r²SCAN": -4.38, "PBEsol": -4.15, "RPBE": -3.78}, "agreement": "The methods agree on the sign. In r²SCAN, PBEsol and RPBE that flux has a lower activation energy along the boundary. They span 0.60 eV, or 14% of the largest."}, "log10_rates": {"about": "The common logarithm of (kT/h) exp(−E/kT), per second, with that migration barrier as E. The prefactor is assumed, and entropies and correlation are left out, so it may be off by a few powers of ten. It's for a defect that is already there.", "at_100_C": {"easiest direction": {"r²SCAN": -14.5, "PBEsol": -13.3, "RPBE": -11.0, "spread": 3.5}, "perfect crystal": {"r²SCAN": -34.8, "PBEsol": -34.2, "RPBE": -29.0, "spread": 5.8}}, "at_400_C": {"easiest direction": {"r²SCAN": -2.1, "PBEsol": -1.4, "RPBE": -0.1, "spread": 2.0}, "perfect crystal": {"r²SCAN": -13.3, "PBEsol": -13.0, "RPBE": -10.1, "spread": 3.2}}}}, "structures": {"of": "P in place of Rh, with one Rh vacancy, at the boundary, relaxed in r²SCAN", "cell_A": [[8.9356, 0.0, 0.0], [0.0, 9.419, 0.0], [0.0, 0.0, 25.4271]], "boundary_at_z_A": 12.71, "symbols": "Al Al Al Al Al Al Al Al Al Al Al Al Al Al Al Rh Rh Rh Rh Rh Rh Rh Rh Rh Al Al Al Al Al Al Al Al Al Al Al Al Al Al Al Al Al Al Al Al Al Al Al Al Al Al Al Al Al Al Al Al Al Al Al Al Al Al Al Al Al Al Al Al Al Al Al Al Al Al Al Al Al Al Al Al Al Al Al Al Al Al Al Rh Rh Rh Rh Rh Rh Rh Rh Rh Rh Rh Rh Rh Rh Rh Rh Rh Rh Rh Rh Rh Rh Rh Rh Rh Rh Rh Rh Rh Rh Rh Rh Rh Rh Rh Rh Rh Rh Rh Rh Rh Rh Rh Rh Rh Rh Rh Rh Rh Rh Rh Rh Rh Rh Rh Rh Rh Rh Rh Rh Rh Rh Rh Rh Rh Rh Rh P", "lowest_form_A": [[1.49, 8.92, 0.0], [1.49, 6.07, 1.3], [1.49, 3.24, 1.94], [1.49, 3.24, 23.49], [1.49, 6.07, 24.12], [4.47, 8.92, 0.0], [4.47, 6.07, 1.3], [4.47, 3.24, 1.94], [4.47, 3.24, 23.49], [4.47, 6.07, 24.12], [7.45, 8.92, 0.0], [7.45, 6.07, 1.3], [7.45, 3.24, 1.94], [7.45, 3.24, 23.49], [7.45, 6.07, 24.12], [0.0, 4.36, 0.0], [0.0, 1.32, 1.29], [0.0, 1.32, 24.13], [2.98, 4.36, 0.0], [2.98, 1.32, 1.29], [2.98, 1.32, 24.13], [5.96, 4.36, 0.0], [5.96, 1.32, 1.29], [5.96, 1.32, 24.13], [1.49, 0.44, 3.06], [1.49, 7.06, 3.96], [1.49, 4.19, 4.94], [1.49, 1.4, 5.88], [1.49, 8.0, 6.83], [1.49, 5.2, 7.72], [1.49, 2.35, 8.73], [1.49, 8.93, 9.75], [1.49, 6.13, 10.43], [1.49, 3.36, 11.4], [1.49, 0.66, 12.7], [1.49, 3.36, 14.03], [1.49, 6.16, 14.81], [1.49, 8.99, 15.74], [1.49, 2.37, 16.7], [1.49, 5.22, 17.68], [1.49, 8.01, 18.59], [1.49, 1.42, 19.56], [1.49, 4.21, 20.48], [1.49, 7.06, 21.46], [1.49, 0.45, 22.37], [4.47, 0.44, 3.06], [4.47, 7.06, 3.96], [4.47, 4.19, 4.94], [4.47, 1.4, 5.89], [4.48, 8.0, 6.83], [4.48, 5.21, 7.75], [4.47, 2.33, 8.74], [4.42, 8.93, 9.74], [4.47, 6.17, 10.73], [4.46, 3.34, 11.41], [4.45, 0.56, 12.71], [4.49, 3.38, 14.02], [4.49, 6.2, 14.67], [4.48, 9.0, 15.77], [4.47, 2.37, 16.7], [4.47, 5.22, 17.67], [4.47, 8.01, 18.6], [4.47, 1.42, 19.56], [4.47, 4.21, 20.48], [4.47, 7.06, 21.46], [4.47, 0.45, 22.37], [7.45, 0.44, 3.06], [7.45, 7.06, 3.96], [7.44, 4.19, 4.94], [7.44, 1.4, 5.89], [7.44, 8.0, 6.83], [7.44, 5.21, 7.75], [7.44, 2.33, 8.74], [7.49, 8.93, 9.74], [7.44, 6.17, 10.73], [7.45, 3.34, 11.41], [7.47, 0.56, 12.71], [7.43, 3.38, 14.02], [7.43, 6.21, 14.67], [7.44, 9.0, 15.77], [7.44, 2.37, 16.7], [7.45, 5.22, 17.67], [7.44, 8.01, 18.6], [7.45, 1.42, 19.56], [7.45, 4.21, 20.48], [7.45, 7.06, 21.46], [7.45, 0.45, 22.37], [0.0, 7.96, 2.08], [-0.0, 5.1, 3.05], [0.0, 2.34, 4.02], [-0.0, 8.93, 4.96], [-0.0, 6.1, 5.84], [-0.0, 3.29, 6.85], [0.0, 0.46, 7.78], [-0.01, 7.09, 8.69], [-0.02, 4.31, 9.63], [0.02, 1.42, 10.63], [0.02, 5.11, 12.75], [0.03, 8.14, 13.87], [-0.01, 1.47, 14.8], [-0.0, 4.32, 15.78], [-0.0, 7.09, 16.71], [0.0, 0.49, 17.67], [0.0, 3.31, 18.58], [0.0, 6.12, 19.57], [0.0, 8.94, 20.47], [0.0, 2.36, 21.41], [0.0, 5.11, 22.37], [-0.0, 7.96, 23.35], [2.98, 7.96, 2.08], [2.98, 5.1, 3.05], [2.98, 2.34, 4.02], [2.98, 8.93, 4.96], [2.98, 6.1, 5.84], [2.98, 3.29, 6.85], [2.98, 0.46, 7.78], [2.99, 7.09, 8.69], [2.99, 4.31, 9.63], [2.96, 1.42, 10.63], [2.96, 5.11, 12.75], [2.95, 8.14, 13.86], [2.99, 1.47, 14.8], [2.99, 4.32, 15.78], [2.99, 7.09, 16.71], [2.98, 0.49, 17.67], [2.98, 3.31, 18.58], [2.98, 6.12, 19.57], [2.98, 8.94, 20.47], [2.98, 2.36, 21.41], [2.98, 5.11, 22.37], [2.98, 7.96, 23.35], [5.96, 7.96, 2.08], [5.96, 5.1, 3.06], [5.96, 2.34, 4.02], [5.96, 8.93, 4.95], [5.96, 6.11, 5.86], [5.96, 3.29, 6.85], [5.96, 0.46, 7.78], [5.96, 7.06, 8.7], [5.96, 4.27, 9.64], [5.96, 1.41, 10.67], [5.96, 8.04, 11.43], [5.96, 5.12, 12.68], [5.96, 8.13, 13.98], [5.96, 1.48, 14.8], [5.96, 4.33, 15.79], [5.96, 7.09, 16.73], [5.96, 0.49, 17.67], [5.96, 3.31, 18.58], [5.96, 6.12, 19.57], [5.96, 8.94, 20.48], [5.96, 2.36, 21.41], [5.96, 5.11, 22.37], [5.96, 7.96, 23.35], [1.49, 7.12, 12.45]], "top_of_the_easiest_route_A": [[1.49, 8.92, 0.0], [1.49, 6.07, 1.3], [1.49, 3.24, 1.94], [1.49, 3.24, 23.49], [1.49, 6.07, 24.12], [4.47, 8.92, 0.0], [4.47, 6.07, 1.3], [4.47, 3.24, 1.94], [4.47, 3.24, 23.49], [4.47, 6.07, 24.12], [7.45, 8.92, 0.0], [7.45, 6.07, 1.3], [7.45, 3.24, 1.94], [7.45, 3.24, 23.49], [7.45, 6.07, 24.12], [0.0, 4.36, 0.0], [0.0, 1.32, 1.29], [0.0, 1.32, 24.13], [2.98, 4.36, 0.0], [2.98, 1.32, 1.29], [2.98, 1.32, 24.13], [5.96, 4.36, 0.0], [5.96, 1.32, 1.29], [5.96, 1.32, 24.13], [1.49, 0.44, 3.05], [1.49, 7.04, 3.96], [1.49, 4.18, 4.94], [1.48, 1.39, 5.87], [1.49, 7.97, 6.84], [1.5, 5.19, 7.75], [1.48, 2.28, 8.75], [1.48, 8.93, 9.73], [1.51, 6.1, 10.74], [1.48, 3.29, 11.41], [1.49, 0.57, 12.74], [1.5, 3.42, 14.02], [1.52, 6.24, 14.63], [1.51, 9.02, 15.74], [1.49, 2.41, 16.71], [1.49, 5.25, 17.67], [1.5, 8.04, 18.59], [1.49, 1.44, 19.56], [1.49, 4.23, 20.49], [1.49, 7.08, 21.46], [1.49, 0.46, 22.37], [4.47, 0.44, 3.06], [4.47, 7.04, 3.96], [4.47, 4.18, 4.94], [4.47, 1.39, 5.87], [4.46, 7.97, 6.82], [4.46, 5.18, 7.75], [4.46, 2.3, 8.73], [4.47, 9.01, 9.51], [4.45, 5.94, 10.62], [4.47, 3.28, 11.42], [4.46, 0.75, 12.84], [4.47, 3.42, 14.03], [4.44, 6.23, 14.64], [4.43, 9.02, 15.77], [4.46, 2.41, 16.72], [4.47, 5.26, 17.67], [4.46, 8.04, 18.59], [4.47, 1.44, 19.56], [4.47, 4.23, 20.49], [4.47, 7.08, 21.46], [4.47, 0.46, 22.37], [7.45, 0.44, 3.05], [7.44, 7.04, 3.97], [7.45, 4.18, 4.94], [7.46, 1.39, 5.87], [7.45, 7.96, 6.85], [7.45, 5.18, 7.73], [7.46, 2.28, 8.74], [7.44, 8.87, 9.8], [7.44, 6.06, 10.47], [7.45, 3.31, 11.4], [7.46, 0.68, 12.75], [7.44, 3.4, 14.03], [7.46, 6.2, 14.8], [7.47, 9.03, 15.76], [7.46, 2.41, 16.71], [7.45, 5.25, 17.68], [7.45, 8.04, 18.59], [7.45, 1.44, 19.56], [7.45, 4.23, 20.49], [7.45, 7.08, 21.46], [7.45, 0.46, 22.37], [0.0, 7.96, 2.08], [0.0, 5.09, 3.05], [0.0, 2.34, 4.02], [-0.0, 8.91, 4.96], [0.0, 6.09, 5.86], [0.0, 3.27, 6.85], [-0.0, 0.43, 7.78], [0.03, 7.07, 8.75], [0.01, 4.26, 9.62], [-0.0, 1.36, 10.65], [-0.01, 5.14, 12.71], [-0.03, 8.17, 13.86], [0.01, 1.51, 14.81], [0.01, 4.36, 15.78], [0.02, 7.12, 16.71], [0.01, 0.51, 17.67], [0.0, 3.34, 18.59], [0.0, 6.15, 19.57], [0.0, 8.96, 20.47], [0.0, 2.37, 21.41], [0.0, 5.12, 22.37], [-0.0, 7.97, 23.35], [2.98, 7.96, 2.08], [2.98, 5.09, 3.05], [2.98, 2.33, 4.02], [2.98, 8.91, 4.96], [2.98, 6.09, 5.86], [2.97, 3.27, 6.84], [2.96, 0.45, 7.74], [2.96, 7.06, 8.79], [2.97, 4.22, 9.62], [2.97, 1.34, 10.67], [2.97, 5.1, 12.66], [2.99, 8.17, 13.9], [2.98, 1.53, 14.83], [2.98, 4.36, 15.79], [2.98, 7.11, 16.71], [2.98, 0.52, 17.67], [2.98, 3.34, 18.6], [2.98, 6.15, 19.56], [2.98, 8.96, 20.48], [2.98, 2.37, 21.41], [2.98, 5.12, 22.37], [2.98, 7.97, 23.35], [5.96, 7.96, 2.08], [5.96, 5.09, 3.05], [5.96, 2.33, 4.01], [5.96, 8.91, 4.96], [5.95, 6.09, 5.85], [5.96, 3.26, 6.84], [5.98, 0.45, 7.74], [5.95, 7.05, 8.71], [5.96, 4.22, 9.6], [5.97, 1.35, 10.67], [4.55, 8.04, 11.6], [5.98, 5.13, 12.71], [5.99, 8.15, 13.93], [5.96, 1.51, 14.84], [5.96, 4.36, 15.8], [5.96, 7.13, 16.71], [5.96, 0.52, 17.67], [5.96, 3.34, 18.59], [5.96, 6.15, 19.56], [5.96, 8.96, 20.47], [5.96, 2.37, 21.41], [5.96, 5.12, 22.37], [5.96, 7.97, 23.35], [-1.53, 7.21, 12.42]]}, "notes_on_the_results": {"doubts": ["For P in place of Rh, with one Rh vacancy, at the boundary: its route along [1-30] passes a form with an atom on another element's site, and such routes weren't sought systematically."]}, "run_times": ["search for forms and paths on the learned potential PET-MAD (155 atoms): 7,559 s on 16 vCPUs (AMD EPYC).", "r²SCAN relaxations of forms, paths and saddles in the DFT code, 15 runs (155 atoms): 21 to 156 s each on one H100.", "force constants on the learned potential PET-MAD, from which DFT's optimiser starts, 13 runs (155 atoms): 36 to 237 s each on 8 vCPUs (AMD EPYC, Intel Xeon).", "search for forms and paths on the learned potential PET-MAD, 13 runs (127 to 155 atoms): 3 to 1,323 s each on 8 vCPUs (AMD EPYC, Intel Xeon).", "r²SCAN single point, with a search for lower electronic states, in the DFT code, 15 runs (127 to 432 atoms): 30 to 128 s each on one H100.", "PBEsol stresses of the perfect crystal, for its lattice, in the DFT code (2 atoms): 10 s on 16 vCPUs (AMD EPYC).", "PBEsol single point, with a search for lower electronic states, in the DFT code, 6 runs (127 to 155 atoms): 17 to 26 s each on one H100.", "RPBE stresses of the perfect crystal, for its lattice, in the DFT code (2 atoms): 8 s on 16 vCPUs (AMD EPYC).", "RPBE single point, with a search for lower electronic states, in the DFT code, 6 runs (127 to 155 atoms): 18 to 25 s each on one H100.", "r²SCAN single point, with a search for lower electronic states, in the DFT code (156 atoms): 38 s on one H200.", "PBEsol single point, with a search for lower electronic states, in the DFT code (156 atoms): 18 s on one H200.", "RPBE single point, with a search for lower electronic states, in the DFT code (156 atoms): 21 s on one H200.", "r²SCAN relaxations of forms, paths and saddles in the DFT code, 7 runs (127 atoms): 351 to 1,057 s each on 8 vCPUs (AMD EPYC 9755, Intel Xeon).", "r²SCAN single point, with a search for lower electronic states, in the DFT code (128 atoms): 207 s on 16 vCPUs (AMD EPYC).", "PBEsol single point, with a search for lower electronic states, in the DFT code (128 atoms): 87 s on 16 vCPUs (AMD EPYC).", "RPBE single point, with a search for lower electronic states, in the DFT code (128 atoms): 80 s on 16 vCPUs (AMD EPYC).", "r²SCAN relaxation (127 atoms): 121 s on 8 vCPUs (Intel Xeon).", "r²SCAN relaxation (431 atoms): 15 s on one H100."]}